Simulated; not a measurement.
{"formula": "MnTc2O8", "space_group": "C2/m", "property": "effective masses", "method": {"name": "r²SCAN+rVV10 without spin–orbit coupling or phonons, as the bare bands' conductivity masses, averaged over each edge's carriers at 300 K", "program": "The DFT code and BoltzTraP2 26.3.1", "known_error": "We have no test on magnets or on bands as narrow as its holes', whose masses depend strongly on the functional, and whose real carriers often hop as small polarons."}, "notes": ["The layers lie in the ab plane.", "A carrier's mass is the harmonic mean over directions.", "The distance to the next band is the least at one k-point, among the states within 0.1 eV of the edge.", "The moments are held in their order, which a real crystal may have lost at 300 K. Another order, even of nearly the same energy, can halve or double a heavy mass.", "Values are capped at 50 mₑ. A heavier mass is only rough, and the interpolation's noise can make it far too light.", "The remaining notes are on the crystal's structure and ground state.", "Without a U, the gap in r²SCAN+rVV10 of a compound with moments on an open d shell can be several times too narrow.", "r²SCAN+rVV10 can choose the wrong magnetic order, or give one to a crystal that really has none."], "caution": "Some of these results are doubtful; see the notes after them.", "values": {"electron_mass_mₑ": 1.7, "electron_masses_by_direction_mₑ": {"along b": 1.2, "at 8° from a": 1.5, "at 8° from the normal to the ab plane": 4.0}, "electron_mass_within_layers_mₑ": 1.3, "electron_density_of_states_mass_mₑ": 1.7, "effective_density_of_conduction_states_at_300_K_per_cm3": 5.7e+19, "distance_to_the_next_conduction_band_of_its_spin_eV": 0.1, "hole_mass_mₑ": 12, "hole_masses_by_direction_mₑ": {"along a": 6.1, "along b": 12, "normal to the ab plane": "over 50"}, "hole_mass_within_layers_mₑ": 8.1, "hole_density_of_states_mass_mₑ": 13, "effective_density_of_valence_states_at_300_K_per_cm3": 1.1e+21, "distance_to_the_next_valence_band_of_its_spin_eV": 0.0}, "structure": {"cell": {"a": 9.768, "b": 5.844, "c": 5.44, "beta": 91.73}, "sites": [["Mn", "2a", 0, 0, 0], ["Tc", "4i", 0.3264, 0, 0.3052], ["O", "4i", 0.1497, 0, 0.2777], ["O", "4i", 0.3675, 0, 0.6094], ["O", "8j", 0.1126, 0.2547, 0.8305]], "relaxed_in": "r²SCAN+rVV10", "starting_structure": "a guess, made by putting other elements into another crystal's structure, and relaxing or resizing it with learned potentials"}, "ground_state": {"method": "r²SCAN+rVV10", "program": "dft", "energy_above_hull_meV_per_atom": 2, "magnetic_order": "antiferromagnetic"}, "notes_on_the_results": {"notes": ["Holes: 6.09 mₑ along a, 12.2 along b and 140 normal to the ab plane, with a harmonic mean of 11.8. Within the layers the mass runs from 6.09 mₑ along a to 12.2 along b, with a harmonic mean of 8.12. Their density-of-states mass, with all bands and valleys, is 12.6 mₑ. At the edge's own wavevector, the next band of its spin lies 0.16 eV lower. Among the states within 0.1 eV of the edge, that vertical distance falls to zero.", "The gap of these bands, 1.30 eV, is well under HSE06's, 2.51, but HSE06 can overstate the gaps of such compounds, so either may be the nearer.", "The magnetic cell is twice as large as the crystal's primitive cell. That folds the bands, so the next band can be the same one, brought from another wavevector.", "The remaining notes are on the crystal's structure and ground state.", "The crystal's relaxation began in space group P-3m1 with 11 atoms in the primitive cell, and didn't keep that symmetry."]}, "run_times": {"this_property": ["r²SCAN+rVV10 single point with band energies, 6 runs (22 atoms, 192 k-points, spin-polarised): from 8 s (bands at 1 k-point) to 2.3 min (bands at 320 k-points) on 16 vCPUs, summing to 5.5 min.", "BoltzTraP2, band interpolation and Boltzmann transport (22 atoms, 12 bands, 443 irreducible k-points): 7 s on 4 vCPUs (AMD EPYC).", "Together these used 88 vCPU-minutes."]}}